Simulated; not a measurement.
{"series": "Ordered monolayers: R–OH → RO* + ½ H₂; bare Pt(111); 3.75 molecules per nm²", "what_changes": "the tail", "about": "These values are gathered from the members' own records, and the series may have further members that aren't given here. A pair of members is compared in the methods that have both. The methods disagree on it if two put it in opposite orders, each by more than any stated margin, and it's otherwise too close to tell if one is within that margin. Signs are counted likewise. A percentage is null where the mean size is within the margin. Agreement between methods doesn't show that they're right.", "quantities": [{"quantity": "the energy of the equation, per molecule, in eV", "methods_and_checks": ["Plane-wave PAW DFT in VASP 6.6.1, at 0 K with no vibrations. rev-vdW-DF2 relaxed the structures, and r²SCAN+rVV10, optB88-vdW and BEEF-vdW are single points on those. These calculations missed our marks against measured monolayers, as their changes of work function are off by 69 to 87%, mostly too negative, and their energies are unchecked. A second, harder search of 55 random layers found a packing over 0.1 eV lower for 3 of them, by up to 0.3 eV (16%). It moved their changes of work function, which depend strongly on the packing, by about 0.14 eV (12%) on average, and by up to 1.6 eV."], "members": [{"member": "R = butyl", "rev-vdW-DF2": 0.05, "r²SCAN+rVV10": -0.03, "optB88-vdW": -0.08, "BEEF-vdW": 0.47}, {"member": "R = phenyl", "note": "A ring has leant over, and binds the metal through its own carbons, so its values are unlike an upright layer's, which in BEEF-vdW is often the lower.", "rev-vdW-DF2": -0.69, "r²SCAN+rVV10": -0.88, "optB88-vdW": -0.7, "BEEF-vdW": 0.02}, {"member": "R = octyl", "rev-vdW-DF2": -0.28, "r²SCAN+rVV10": -0.35, "optB88-vdW": -0.57, "BEEF-vdW": 0.13}, {"member": "R = 1H,1H,2H,2H-perfluorodecyl", "rev-vdW-DF2": -0.16, "r²SCAN+rVV10": -0.5, "optB88-vdW": -0.71, "BEEF-vdW": -0.03}, {"member": "R = dodecyl", "rev-vdW-DF2": -0.63, "r²SCAN+rVV10": -0.72, "optB88-vdW": -1.06, "BEEF-vdW": -0.15}, {"member": "R = octadecyl", "rev-vdW-DF2": -1.16, "r²SCAN+rVV10": -1.24, "optB88-vdW": -1.79, "BEEF-vdW": -0.62}], "agreement": {"margin": 0.1, "all methods": {"on_each_member's_sign": {"agree": 2, "disagree": 1, "too_close_to_tell": 3}, "on_each_pair's_order": {"agree": 12, "disagree": 2, "too_close_to_tell": 1}}, "r²SCAN+rVV10 against rev-vdW-DF2": {"on_each_member's_sign": {"agree": 5, "disagree": 0, "too_close_to_tell": 1}, "on_each_pair's_order": {"agree": 13, "disagree": 1, "too_close_to_tell": 1}, "mean_difference": -0.142, "mean_absolute_difference_as_percent_of_the_mean_size": 28.6, "mean_absolute_difference_in_changes_between_members_as_percent_of_their_mean_size": 21.2}, "optB88-vdW against rev-vdW-DF2": {"on_each_member's_sign": {"agree": 5, "disagree": 0, "too_close_to_tell": 1}, "on_each_pair's_order": {"agree": 12, "disagree": 1, "too_close_to_tell": 2}, "mean_difference": -0.34, "mean_absolute_difference_as_percent_of_the_mean_size": 68.7, "mean_absolute_difference_in_changes_between_members_as_percent_of_their_mean_size": 56.3}, "BEEF-vdW against rev-vdW-DF2": {"on_each_member's_sign": {"agree": 2, "disagree": 1, "too_close_to_tell": 3}, "on_each_pair's_order": {"agree": 12, "disagree": 1, "too_close_to_tell": 2}, "mean_difference": 0.448, "mean_absolute_difference_as_percent_of_the_mean_size": 90.6, "mean_absolute_difference_in_changes_between_members_as_percent_of_their_mean_size": 41.9}}}, {"quantity": "the change of work function, in eV", "methods_and_checks": ["Plane-wave PAW DFT in VASP 6.6.1, at 0 K with no vibrations. rev-vdW-DF2 relaxed the structures, and r²SCAN+rVV10, optB88-vdW and BEEF-vdW are single points on those. These calculations missed our marks against measured monolayers, as their changes of work function are off by 69 to 87%, mostly too negative, and their energies are unchecked. A second, harder search of 55 random layers found a packing over 0.1 eV lower for 3 of them, by up to 0.3 eV (16%). It moved their changes of work function, which depend strongly on the packing, by about 0.14 eV (12%) on average, and by up to 1.6 eV."], "members": [{"member": "R = butyl", "rev-vdW-DF2": -1.03, "r²SCAN+rVV10": -0.95, "optB88-vdW": -0.97, "BEEF-vdW": -0.83}, {"member": "R = phenyl", "note": "A ring has leant over, and binds the metal through its own carbons, so its values are unlike an upright layer's, which in BEEF-vdW is often the lower.", "rev-vdW-DF2": -1.23, "r²SCAN+rVV10": -1.15, "optB88-vdW": -1.2, "BEEF-vdW": -1.04}, {"member": "R = octyl", "rev-vdW-DF2": -1.11, "r²SCAN+rVV10": -1.01, "optB88-vdW": -1.05, "BEEF-vdW": -0.91}, {"member": "R = 1H,1H,2H,2H-perfluorodecyl", "rev-vdW-DF2": 0.24, "r²SCAN+rVV10": 0.36, "optB88-vdW": 0.31, "BEEF-vdW": 0.47}, {"member": "R = dodecyl", "rev-vdW-DF2": -1.12, "r²SCAN+rVV10": -1.02, "optB88-vdW": -1.07, "BEEF-vdW": -0.92}, {"member": "R = octadecyl", "rev-vdW-DF2": -1.12, "r²SCAN+rVV10": -1.03, "optB88-vdW": -1.06, "BEEF-vdW": -0.92}], "agreement": {"margin": 0.3, "all methods": {"on_each_member's_sign": {"agree": 5, "disagree": 0, "too_close_to_tell": 1}, "on_each_pair's_order": {"agree": 5, "disagree": 0, "too_close_to_tell": 10}}, "r²SCAN+rVV10 against rev-vdW-DF2": {"on_each_member's_sign": {"agree": 5, "disagree": 0, "too_close_to_tell": 1}, "on_each_pair's_order": {"agree": 5, "disagree": 0, "too_close_to_tell": 10}, "mean_difference": 0.095, "mean_absolute_difference_as_percent_of_the_mean_size": 9.7, "mean_absolute_difference_in_changes_between_members_as_percent_of_their_mean_size": 3.5}, "optB88-vdW against rev-vdW-DF2": {"on_each_member's_sign": {"agree": 5, "disagree": 0, "too_close_to_tell": 1}, "on_each_pair's_order": {"agree": 5, "disagree": 0, "too_close_to_tell": 10}, "mean_difference": 0.055, "mean_absolute_difference_as_percent_of_the_mean_size": 5.6, "mean_absolute_difference_in_changes_between_members_as_percent_of_their_mean_size": 3.0}, "BEEF-vdW against rev-vdW-DF2": {"on_each_member's_sign": {"agree": 5, "disagree": 0, "too_close_to_tell": 1}, "on_each_pair's_order": {"agree": 5, "disagree": 0, "too_close_to_tell": 10}, "mean_difference": 0.203, "mean_absolute_difference_as_percent_of_the_mean_size": 20.9, "mean_absolute_difference_in_changes_between_members_as_percent_of_their_mean_size": 2.6}}}]}